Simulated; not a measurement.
{"material": "R32 Ni₃Se₂(10-11) on Pnma YF₃(010)", "family": "metals on semiconductors and insulators", "design": {"substrate": "YF3", "film": "Ni3Se2", "fit": 1}, "method": "One abrupt interface between two stoichiometric slabs in vacuum, at 0 K, with the film strained to the substrate. Indices are on the axes of each space group's standard setting. Each crystal was relaxed beforehand in r²SCAN+rVV10 in VASP. The learned potential PET-MAD ranked its faces and endings, and with D3 chose the arrangement, and but for magnetic metals and some other magnets set the film's thinning and inner displacements and each slab's far face, which DFT holds as they are. r²SCAN+rVV10 in our DFT code (PAW, 480 eV, dipole correction) relaxed up to 6 Å on each side of the interface, and the same atoms of each slab alone, for up to three pairs of endings. The values are those of the pair with the highest work of separation less the cost of its two cuts, which is the potential's less what the bare slabs gain in DFT. Band edges are those of the unstrained bulk crystals in HSE06, plus any spin–orbit shift from r²SCAN in VASP, lined up by the atoms' potentials in each slab's middle, and followed to the interface along any field there.", "check_against_measurements": {"summary": "The barriers were compared with published measurements on 249 pairs, whatever face was measured and with a pair's two barriers related by its measured gap, and were 0.45 eV off for electrons and 0.53 for holes (root mean square), with the largest misses on wide gaps. Their differences between two substrates under one metal beat predicting none, though for electrons only narrowly without the gaps of over 5 eV, but those between two metals on one substrate didn't: they were 0.44 eV off against 0.38, though 70% of those measured at 0.2 eV or more had the right sign. The works were compared with those of 62 pairs, mostly from liquid drops on ceramics or glass and then raised by 28% (the median by which the solid metals' calculated surface energies exceed their liquids' measured surface tensions), and were 0.76 J/m² too high on average, most of all on nitrides, SiC and diamond, and their differences were worse than predicting none (1.04 against 0.54 J/m²). The dipole is unchecked. Where two metals' barriers were calculated to differ by 0.65 eV or more, the measured difference was typically a third of that, so a ranking of metals is the calculation's, and may not hold in real contacts. The 25 electron barriers that were calculated at 0.6 eV or less, with 1.5 eV or more for holes, were 0.5 eV too low on average. About a fifth of the library was added after this comparison: most of its magnets, ordered alloys and semimetals, every crystal of over 24 atoms, and those with Pr, Nd or a noble gas. Eleven electron barriers with those metals, seven of them Cr's, were then 0.77 eV off, or 0.43 without Cr on BN, which was 2.2 eV too low. Three more were stopped unfinished.", "properties": {"electron barrier": {"bar": "missed, with an error in a change of substrate of 0.63 eV, against a bar of 0.40 and 1.31 for predicting no change", "least_change_taken_as_resolved": "0.65 eV"}, "hole barrier": {"bar": "missed, with an error in a change of substrate of 0.80 eV, against a bar of 0.40 and 1.71 for predicting no change", "least_change_taken_as_resolved": "0.8 eV"}}, "failed": {"a barrier's change between two metals on one substrate": "an error of 0.44 eV, against a bar of 0.40 and 0.38 for predicting no change", "work of separation": "an error in a change of 1.04 J/m², against a bar of 0.45 and 0.54 for predicting no change"}}, "known_limit": "Against measurements of liquid metals on crystals with a gap, this method's works of separation did worse than predicting no change. They are those of ideal, clean faces, and can be many times the measured ones, above all on diamond, SiC and nitrides.", "warnings": ["Nothing tests how far the two crystals would react in time, or whether this interface could be grown. Other faces, endings or oxygen contents can give very different values."], "substrate": {"formula": "YF3", "space_group": "Pnma", "lattice_lengths_A": [6.37, 6.835, 4.34], "face": "(010)", "cells_in_the_ending": 1, "outer_planes_before_relaxing": "F₂, Y₂F₂ at 1.3 Å, F₂ at 2.6 Å", "on_the_relaxed_bare_face": "each element's outermost atom lies at a depth of 0.0 Å for F and 1.3 Å for Y", "hse06_gap_eV": 10.31, "r2scan_rvv10_gap_without_spin_orbit_coupling_eV": 8.72, "spin_orbit_coupling_included": true, "bare_ionisation_energy_eV": 10.79, "bare_electron_affinity_eV": 0.48}, "film": {"formula": "Ni3Se2", "space_group": "R32", "lattice_lengths_A": [5.96, 5.96, 7.173], "face": "(10-11)", "cells_in_the_ending": 1, "outer_planes_before_relaxing": "NiSe, Ni at 1.1 Å, NiSe at 2.1 Å", "on_the_relaxed_bare_face": "each element's outermost atom lies at a depth of 0.0 Å for Se and 0.3 Å for Ni", "note": "The lattice lengths are the unstrained crystal's, and the bare levels the strained film's.", "bare_work_function_eV": 4.63}, "fit": "3 cells of Ni₃Se₂(10-11) on 2 of YF₃(010), with [1-10-1] along [001], in 55.3 Å² and 141 atoms; the film is strained by +3.7% and +1.2% in the plane and −2.1% along its normal", "values": {"electron_barrier_eV": 3.69, "hole_barrier_eV": 6.63, "work_of_separation_J_per_m2": 0.39, "shortest_distance_across_A": 2.28, "interface_dipole_eV": 0.46}, "standard_errors": {}, "definitions": {"electron_barrier_eV": "The substrate's conduction edge less the Fermi level.", "hole_barrier_eV": "The Fermi level less the substrate's valence edge.", "work_of_separation_J_per_m2": "The energy to part the interface into two relaxed slabs, with the film still strained.", "shortest_distance_across_A": "The shortest distance between an atom of the substrate and one of the film.", "interface_dipole_eV": "How far joining raises the film's levels against the substrate's, from where a common vacuum level puts them."}, "search": ["the learned potential PET-MAD, with D3's dispersion, relaxed 32 placings, and has a work of separation of 0.51 J/m² for this one", "YF₃ ends, before relaxing and in one cell of its face, in F₂, Y₂F₂ at 1.3 Å, F₂ at 2.6 Å", "Ni₃Se₂ ends, before relaxing and in one cell of its face, in NiSe, Ni at 1.1 Å, NiSe at 2.1 Å", "Ni₃Se₂ is chiral, and the search may have laid it in either hand"], "other_endings": [], "bonding": "shortest distance across 2.28 Å (Ni–F, the film's atom first); contacts within 1.17 times their covalent radii and 0.7 Å of both atoms' shortest: Se–Y 1.8 per nm² at 3.59 Å", "structure": {"cell_A": [[4.34, 0.0, 0.0], [0.0, 12.739, 0.0], [0.0, 0.0, 46.08]], "symbols": "F F Y Y F F F F F F Y Y F F F F F F Y Y F F F F F F Y Y F F F F F F Y Y F F F F F F Y Y F F F F F F Y Y F F F F F F Y Y F F F F F F Y Y F F F F F F Y Y F F F F F F Y Y F F F F F F Y Y F F F F Se Ni Ni Ni Se Se Ni Ni Ni Se Se Ni Ni Ni Se Se Ni Ni Ni Se Se Ni Ni Ni Se Se Ni Ni Ni Se Se Ni Ni Ni Se Se Ni Ni Ni Se Se Ni Ni Ni Se", "substrate_atoms": 96, "positions_from_the_learned_potential_A": [[2.77, 4.19, 6.95], [3.74, 1.01, 6.95], [4.0, 5.56, 8.22], [2.51, 2.38, 8.22], [0.45, 3.32, 8.18], [1.73, 0.13, 8.18], [3.79, 1.05, 9.54], [2.72, 4.24, 9.54], [0.52, 5.33, 10.37], [1.65, 2.14, 10.37], [0.27, 0.84, 11.67], [1.89, 4.02, 11.67], [3.97, 3.05, 11.68], [2.54, 6.23, 11.68], [1.66, 2.13, 12.95], [0.51, 5.31, 12.95], [2.68, 4.24, 13.82], [3.83, 1.06, 13.82], [4.07, 5.54, 15.09], [2.44, 2.35, 15.09], [0.37, 3.32, 15.09], [1.8, 0.13, 15.09], [3.83, 1.06, 16.37], [2.68, 4.24, 16.37], [0.51, 5.31, 17.23], [1.66, 2.13, 17.23], [0.27, 0.83, 18.51], [1.9, 4.02, 18.51], [3.97, 3.05, 18.51], [2.54, 6.24, 18.51], [1.66, 2.13, 19.79], [0.51, 5.31, 19.79], [2.68, 4.24, 20.65], [3.83, 1.06, 20.65], [4.07, 5.53, 21.9], [2.44, 2.33, 21.9], [0.37, 3.32, 21.94], [1.8, 0.12, 21.94], [3.82, 1.03, 23.23], [2.68, 4.24, 23.2], [0.52, 5.33, 24.09], [1.63, 2.11, 24.03], [0.3, 0.83, 25.36], [1.86, 3.98, 25.28], [3.91, 3.09, 25.37], [2.61, 6.26, 25.43], [1.57, 2.21, 26.55], [0.7, 5.29, 26.68], [2.77, 10.56, 6.95], [3.74, 7.38, 6.95], [4.0, 11.93, 8.22], [2.51, 8.74, 8.22], [0.45, 9.69, 8.18], [1.73, 6.5, 8.18], [3.79, 7.42, 9.54], [2.72, 10.61, 9.54], [0.52, 11.7, 10.37], [1.65, 8.51, 10.37], [0.27, 7.21, 11.67], [1.89, 10.39, 11.67], [3.97, 9.42, 11.68], [2.54, 12.6, 11.68], [1.66, 8.5, 12.95], [0.51, 11.68, 12.95], [2.68, 10.61, 13.82], [3.83, 7.43, 13.82], [4.07, 11.91, 15.09], [2.44, 8.72, 15.09], [0.37, 9.69, 15.09], [1.8, 6.5, 15.09], [3.83, 7.43, 16.37], [2.68, 10.61, 16.37], [0.51, 11.68, 17.23], [1.66, 8.5, 17.23], [0.27, 7.2, 18.51], [1.9, 10.39, 18.51], [3.97, 9.42, 18.51], [2.54, 12.61, 18.51], [1.66, 8.5, 19.79], [0.51, 11.68, 19.79], [2.68, 10.61, 20.65], [3.83, 7.43, 20.65], [4.07, 11.89, 21.92], [2.43, 8.72, 21.93], [0.37, 9.68, 21.96], [1.8, 6.51, 21.96], [3.82, 7.43, 23.25], [2.69, 10.59, 23.26], [0.54, 11.67, 24.1], [1.63, 8.51, 24.15], [0.31, 7.19, 25.37], [1.85, 10.4, 25.41], [3.87, 9.41, 25.47], [2.61, 12.61, 25.43], [1.44, 8.53, 26.79], [0.64, 11.79, 26.68], [0.95, 8.3, 39.13], [0.04, 6.21, 38.83], [3.15, 8.27, 38.02], [0.99, 4.95, 36.95], [3.09, 6.1, 36.94], [1.02, 8.09, 34.93], [4.25, 6.01, 34.92], [3.18, 8.15, 33.9], [0.99, 4.95, 32.87], [3.12, 6.01, 32.87], [1.02, 8.06, 30.85], [4.22, 5.98, 30.84], [3.19, 8.11, 29.81], [1.05, 9.18, 28.82], [3.11, 5.99, 28.8], [0.95, 4.06, 39.13], [0.04, 1.96, 38.83], [3.15, 4.02, 38.02], [0.99, 0.7, 36.95], [3.09, 1.86, 36.94], [1.02, 3.85, 34.93], [4.25, 1.76, 34.92], [3.18, 3.9, 33.9], [1.0, 0.71, 32.89], [3.13, 1.78, 32.86], [1.02, 3.85, 30.79], [4.27, 1.75, 30.87], [3.19, 3.84, 29.73], [0.97, 5.02, 28.79], [3.33, 1.64, 28.74], [0.95, 12.55, 39.13], [0.04, 10.45, 38.83], [3.15, 12.51, 38.02], [0.99, 9.2, 36.95], [3.09, 10.35, 36.94], [1.02, 12.34, 34.93], [4.25, 10.26, 34.92], [3.18, 12.39, 33.9], [1.01, 9.2, 32.88], [3.15, 10.26, 32.85], [1.08, 12.29, 30.88], [4.29, 10.21, 30.83], [3.28, 12.32, 29.83], [1.17, 0.73, 28.95], [3.21, 10.2, 28.75]], "relaxed_positions_A": [[2.77, 4.19, 6.95], [3.74, 1.01, 6.95], [4.0, 5.56, 8.22], [2.51, 2.38, 8.22], [0.45, 3.32, 8.18], [1.73, 0.13, 8.18], [3.79, 1.05, 9.54], [2.72, 4.24, 9.54], [0.52, 5.33, 10.37], [1.65, 2.14, 10.37], [0.27, 0.84, 11.67], [1.89, 4.02, 11.67], [3.97, 3.05, 11.68], [2.54, 6.23, 11.68], [1.66, 2.13, 12.95], [0.51, 5.31, 12.95], [2.68, 4.24, 13.82], [3.83, 1.06, 13.82], [4.07, 5.54, 15.09], [2.44, 2.35, 15.09], [0.37, 3.32, 15.09], [1.8, 0.13, 15.09], [3.83, 1.06, 16.37], [2.68, 4.24, 16.37], [0.51, 5.31, 17.23], [1.66, 2.13, 17.23], [0.27, 0.83, 18.51], [1.9, 4.02, 18.51], [3.97, 3.05, 18.51], [2.54, 6.24, 18.51], [1.66, 2.13, 19.79], [0.51, 5.31, 19.79], [2.68, 4.24, 20.65], [3.83, 1.06, 20.65], [4.06, 5.54, 21.92], [2.45, 2.34, 21.91], [0.37, 3.33, 21.92], [1.8, 0.13, 21.92], [3.81, 1.04, 23.21], [2.68, 4.24, 23.19], [0.54, 5.33, 24.05], [1.62, 2.11, 24.01], [0.3, 0.82, 25.36], [1.87, 3.98, 25.29], [3.91, 3.07, 25.33], [2.62, 6.25, 25.38], [1.57, 2.2, 26.52], [0.68, 5.29, 26.62], [2.77, 10.56, 6.95], [3.74, 7.38, 6.95], [4.0, 11.93, 8.22], [2.51, 8.74, 8.22], [0.45, 9.69, 8.18], [1.73, 6.5, 8.18], [3.79, 7.42, 9.54], [2.72, 10.61, 9.54], [0.52, 11.7, 10.37], [1.65, 8.51, 10.37], [0.27, 7.21, 11.67], [1.89, 10.39, 11.67], [3.97, 9.42, 11.68], [2.54, 12.6, 11.68], [1.66, 8.5, 12.95], [0.51, 11.68, 12.95], [2.68, 10.61, 13.82], [3.83, 7.43, 13.82], [4.07, 11.91, 15.09], [2.44, 8.72, 15.09], [0.37, 9.69, 15.09], [1.8, 6.5, 15.09], [3.83, 7.43, 16.37], [2.68, 10.61, 16.37], [0.51, 11.68, 17.23], [1.66, 8.5, 17.23], [0.27, 7.2, 18.51], [1.9, 10.39, 18.51], [3.97, 9.42, 18.51], [2.54, 12.61, 18.51], [1.66, 8.5, 19.79], [0.51, 11.68, 19.79], [2.68, 10.61, 20.65], [3.83, 7.43, 20.65], [4.06, 11.9, 21.94], [2.44, 8.73, 21.94], [0.37, 9.69, 21.93], [1.8, 6.52, 21.93], [3.82, 7.43, 23.23], [2.69, 10.59, 23.24], [0.55, 11.67, 24.07], [1.62, 8.51, 24.11], [0.32, 7.18, 25.37], [1.84, 10.39, 25.42], [3.88, 9.4, 25.42], [2.61, 12.6, 25.39], [1.48, 8.52, 26.71], [0.63, 11.78, 26.64], [0.91, 8.32, 39.14], [0.0, 6.22, 38.84], [3.12, 8.28, 38.03], [0.96, 4.97, 36.96], [3.06, 6.12, 36.95], [0.99, 8.11, 34.94], [4.22, 6.03, 34.94], [3.15, 8.16, 33.91], [0.96, 4.95, 32.88], [3.09, 6.03, 32.88], [1.01, 8.06, 30.87], [4.21, 5.98, 30.85], [3.18, 8.12, 29.82], [1.05, 9.2, 28.89], [3.11, 6.0, 28.78], [0.91, 4.07, 39.14], [0.0, 1.97, 38.84], [3.12, 4.04, 38.03], [0.96, 0.72, 36.96], [3.06, 1.87, 36.95], [0.99, 3.86, 34.94], [4.22, 1.78, 34.94], [3.15, 3.92, 33.91], [0.97, 0.72, 32.9], [3.11, 1.79, 32.87], [1.01, 3.83, 30.81], [4.26, 1.74, 30.86], [3.19, 3.84, 29.73], [0.98, 5.02, 28.86], [3.34, 1.66, 28.71], [0.91, 12.57, 39.14], [0.0, 10.47, 38.84], [3.12, 12.53, 38.03], [0.96, 9.21, 36.96], [3.06, 10.37, 36.95], [0.99, 12.36, 34.94], [4.22, 10.27, 34.94], [3.15, 12.41, 33.91], [0.97, 9.21, 32.9], [3.11, 10.28, 32.87], [1.07, 12.28, 30.89], [4.27, 10.22, 30.85], [3.27, 12.33, 29.82], [1.18, 0.73, 28.97], [3.21, 10.21, 28.73]], "largest_force_eV_per_A": 0.041}, "run_times": ["structure search with the learned potential PET-MAD and D3 (141 atoms): 278 s on 16 vCPUs (Intel Xeon).", "r²SCAN+rVV10 potentials and edges of a bulk crystal in our DFT code (16 atoms): 5 s on 16 vCPUs (AMD EPYC).", "HSE06 band edges of a bulk crystal in our DFT code (16 atoms): 9 s on 16 vCPUs (Intel Xeon).", "r²SCAN+rVV10 relaxation of a slab in our DFT code, 3 runs (45 to 141 atoms): 65 to 990 s each on 16 vCPUs (Intel Xeon).", "r²SCAN+rVV10 single point of a slab in our DFT code (141 atoms): 183 s on 60 vCPUs (AMD EPYC).", "r²SCAN+rVV10 single point of a slab in our DFT code, 2 runs (45 to 96 atoms): 153 to 211 s each on 16 vCPUs (Intel Xeon)."]}